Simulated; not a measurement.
{"series": "Adsorption of Si2H6 on rutile SnO₂(110)", "what_changes": "how the surface is ended", "about": "These values are gathered from the members' own records, and the series may have further members that aren't given here. A pair of members is compared in the methods that have both. The methods disagree on it if two put it in opposite orders, each by more than any stated margin, and it's otherwise too close to tell if one is within that margin. Signs are counted likewise. A percentage is null where the mean size is within the margin. Agreement between methods doesn't show that they're right.", "quantities": [{"quantity": "adsorption energy, in eV", "methods_and_checks": ["Plane-wave PAW DFT, with one adsorbate in a periodic slab's cell. A learned potential proposed the poses, r²SCAN+rVV10 relaxed the best, and the other functionals took its lowest structure, which they relaxed again on metals and left as it was elsewhere, so another form may be lower in them. Each value is for the lowest structure found in which the adsorbate stays whole, counted from the clean slab and the free adsorbate, and is negative for binding. A member that reacted in every start, or in effect in its lowest structure, is missing. Reactions weren't searched for and no barrier was calculated, so a member with no remark on a lower product may be only metastable too. Members can also differ in their cell, as each one's coverage shows, and unlike surfaces in their slab's thickness and in how fully they're ended."], "members": [{"member": "bare rutile SnO₂(110)", "note": "0.8 per nm²; H partly bonded to the surface's Sn at 2.15 Å; the search also met a lower product of a reaction, at -3.94 eV in r²SCAN+rVV10; that product may have a partly filled band, so its energy may depend more than usual on the coverage; its class is unchecked against measurements; its own record has a doubt", "r²SCAN+rVV10": -0.97, "rev-vdW-DF2": -0.8, "RPBE-D3": -0.65, "HSE06-D3": -1.1, "ωB97M-V": -1.01}, {"member": "fluorinated rutile SnO₂(110), with 4.7 terminal F and 4.7 bridging F per nm²", "note": "0.8 per nm²; no bond to the surface; the search also met a lower product of a reaction, at -1.93 eV in r²SCAN+rVV10; that product may have a partly filled band, so its energy may depend more than usual on the coverage; its class is unchecked against measurements; its own record has a doubt", "r²SCAN+rVV10": -0.36, "rev-vdW-DF2": -0.36, "RPBE-D3": -0.31, "HSE06-D3": -0.4}, {"member": "hydroxylated rutile SnO₂(110), with 4.7 terminal OH and 4.7 bridging OH per nm²", "note": "0.8 per nm²; no bond to the surface; the search also met a lower product of a reaction, at -1.15 eV in r²SCAN+rVV10; that product may have a partly filled band, so its energy may depend more than usual on the coverage; its class is unchecked against measurements; its own record has a doubt", "r²SCAN+rVV10": -0.39, "rev-vdW-DF2": -0.34, "RPBE-D3": -0.35, "HSE06-D3": -0.5, "ωB97M-V": -0.44}], "agreement": {"margin": 0.05, "all methods": {"on_each_member's_sign": {"agree": 3, "disagree": 0}, "on_each_pair's_order": {"agree": 2, "disagree": 0, "too_close_to_tell": 1}}, "rev-vdW-DF2 against r²SCAN+rVV10": {"on_each_member's_sign": {"agree": 3, "disagree": 0}, "on_each_pair's_order": {"agree": 2, "disagree": 0, "too_close_to_tell": 1}, "mean_difference": 0.0733, "mean_absolute_difference_as_percent_of_the_mean_size": 12.8, "mean_absolute_difference_in_changes_between_members_as_percent_of_their_mean_size": 27.9}, "RPBE-D3 against r²SCAN+rVV10": {"on_each_member's_sign": {"agree": 3, "disagree": 0}, "on_each_pair's_order": {"agree": 2, "disagree": 0, "too_close_to_tell": 1}, "mean_difference": 0.137, "mean_absolute_difference_as_percent_of_the_mean_size": 23.8, "mean_absolute_difference_in_changes_between_members_as_percent_of_their_mean_size": 45.9}, "HSE06-D3 against r²SCAN+rVV10": {"on_each_member's_sign": {"agree": 3, "disagree": 0}, "on_each_pair's_order": {"agree": 2, "disagree": 0, "too_close_to_tell": 1}, "mean_difference": -0.0933, "mean_absolute_difference_as_percent_of_the_mean_size": 16.3, "mean_absolute_difference_in_changes_between_members_as_percent_of_their_mean_size": 14.8}, "ωB97M-V against r²SCAN+rVV10": {"on_each_member's_sign": {"agree": 2, "disagree": 0}, "on_each_pair's_order": {"agree": 1, "disagree": 0}, "mean_difference": -0.045, "mean_absolute_difference_as_percent_of_the_mean_size": 6.6, "mean_absolute_difference_in_changes_between_members_as_percent_of_their_mean_size": 1.7}}}]}